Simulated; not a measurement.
{"reaction": "MoF5 + HCOOH → Mo(HCOO)F4 + HF", "what": "Protolysis in the gas: the HCOO of HCOOH takes the place of F on Mo, and that leaves with its H.", "abbreviations": {"HCOO": "formate"}, "about": "One reaction of two uncharged molecules in the gas. The first is a precursor for atomic layer or chemical vapour deposition, a fragment of one or the product of its earlier exchanges, and the other a co-reactant, etchant, by-product or radical that it may meet. Such reactions run where doses overlap, and are only analogues of those on a surface. The reaction was listed by rule, so the same pair may react faster in another way, and its molecules may never have been made. Each is taken as a monomer, though some, such as BH3 and many of Al's, dimerise. Formulas show which atoms are joined, and no multiple bonds.", "method": {"program": "PySCF 2.15.1, in Gaussian basis sets with density fitting. Elements beyond Kr have scalar-relativistic core potentials, and lighter ones no relativity.", "search": "The learned potential OrbMol-v2 searched each molecule's shapes, conformers and spins. It sought the path from random guesses with the bonds half made, and by drawing the free molecules together, and followed each saddle down on both sides. Isomers of one complex are taken to interconvert freely.", "structures": "The lowest few forms of each molecule and the lowest path's saddles were relaxed in ωB97X-D3(BJ), in def2-TZVP with def2-SVP on C and H. So were that path's intermediates, and the reactants' complex and the deepest one where the potential binds them by over 34 kJ/mol, in one whole spin. That functional also gave the harmonic vibrations (by finite differences), the dipoles, the Mayer bond orders and the Hirshfeld charges, whose free atoms are spherical, spin-restricted Hartree–Fock ones.", "energies": "Single points on those structures in def2-TZVPD, with no counterpoise correction. ωB97M-V is the main method, and each molecule has the spin that is lowest in it. Open shells are unrestricted, and so is a singlet saddle, pair's complex or molecule with a partly filled d shell, where ωB97X-D3(BJ) finds that lower. Those states were tested for stability only in that functional, from which the others start. The d⁰ molecules of Cr, Ru and Os were tested too, unless a doubt says otherwise, but are taken as open shells only where all four functionals prefer that by 8 kJ/mol or more, since exact exchange favours it. Other singlet molecules are restricted and untested. r²SCAN has no exact exchange, and usually puts barriers too low. Spin–orbit coupling is left out, but for the levels of free O, OH and halogen atoms, which are from separate first-order PBE0 runs in our DFT code.", "CCSD(T)": "On restricted Hartree–Fock orbitals with a frozen core, in def2-TZVPP, plus MP2's change on going to def2-QZVPP. It isn't extrapolated to a complete basis. Transition metals' outer s and p shells, and the d shells of Ga to Br and In to I, are correlated in these valence bases with no counterpoise correction, which overbinds their saddles and complexes (by up to 26 kJ/mol, or 39%, in a few tests in MP2).", "thermal_terms": "Ideal gases at 1 bar, of rigid rotors with unscaled harmonic vibrations, each in one conformer. The entropy of modes under about 100 cm⁻¹ is damped by Grimme's formula. All the methods share these terms.", "rates": "Transition-state theory from the free reactants over each saddle, with Eckart's tunnelling. That is in series with their meeting, as hard spheres 5 Å across, and with the products' parting, by detailed balance with such a meeting (or for a single product, with its falling apart at kT/h). They're forward rates, in the limit of high pressure, with any complex in a steady state. An error of 10 kJ/mol changes one eightfold at 300 °C. The shared entropies' error can be tenfold too, and isn't in the spread."}, "known_errors": ["Against measurements on small molecules, ωB97M-V missed three of our five marks. Its reaction enthalpies are off by 7 kJ/mol on average (8%) in 27 cases with no transition metal, which passed, and by 20 (24%) in 14 with one, which missed. Its 16 rates of abstraction are off threefold on average, which passed. Its 12 other rates are off twentyfold, and their changes between like cases by 106%, which missed. The worst are its only two of transition metals: Ti(NMe2)4 with NH3 is ten million times too slow, for no known reason, and Fe(CO)4 with H2, which changes spin, 20,000 times too fast. Its 20 activation energies are off by 7 kJ/mol (42%), which missed. In that order CCSD(T), which lacks that Ti case, is off by 6%, 16%, elevenfold, eightfold and 21%. Four more cases have no calculated rate. Nearly all the rates are of silanes and germanes, and none is of Mo, W, Ru, Rh or Ir, nor of an exchange between centres, a silylation, an addition to an oxo or a transfer of O.", "In 47 random cases with a rate, most of them small, a separate search from other random starts gave one over ten times higher in 1 (2%), by 300,000 times, and over ten times lower in 2.", "DFT refines only the potential's lowest saddle for a stage, unless that fails. "], "molecules": {"MoF5": {"spin": "doublet", "reacting_bonds": ["Mo–F 1.81 Å, order 0.96"], "charges_e": ["Mo +1.08"], "dipole_D": 0.73, "symmetry_number": 2}, "HCOOH": {"spin": "singlet", "reacting_bonds": ["H–O 0.97 Å, order 0.95"], "dipole_D": 1.52, "symmetry_number": 1}, "Mo(HCOO)F4": {"spin": "doublet", "reacting_bonds": ["Mo–O 2.10 Å, order 0.61; summed over that group's 2 donor atoms, 1.22"], "charges_e": ["Mo +1.00"], "dipole_D": 2.57, "symmetry_number": 2}, "HF": {"spin": "singlet", "reacting_bonds": ["H–F 0.93 Å, order 0.97"], "dipole_D": 1.9, "symmetry_number": 1}}, "reaction_enthalpy_at_298_K_kJ_mol": {"ωB97M-V": -20.8, "PW6B95-D3(BJ)": -20.3, "PBE0-D3(BJ)": -17.7, "r²SCAN-D4": -23.2, "CCSD(T)": -36.1, "range": "18.4 kJ/mol, 78% of their mean size", "signs": "agree"}, "of_which_zero_point_kJ_mol": -4.1, "reaction_entropy_at_298_K_J_mol_K": -47.4, "ωB97M-V_reaction_free_energy_at_1_bar_kJ_mol": {"100 °C": -3.4, "200 °C": 0.5, "300 °C": 4.2, "400 °C": 7.7}, "paths": [{"whole_spin": "doublet", "tries": 192, "path": "The lowest found. A lower one may exist.", "stages": [{"saddle_between": "the reactants' complex and the products' complex, by descents in DFT", "imaginary_mode_cm-1": "84i", "enthalpy_over_the_free_reactants_at_298_K_kJ_mol": {"ωB97M-V": -12.4, "PW6B95-D3(BJ)": -9.7, "PBE0-D3(BJ)": -5.9, "r²SCAN-D4": -12.2, "CCSD(T)": -22.0, "range": "16.1 kJ/mol, 129% of their mean size", "signs": "agree"}, "of_which_zero_point_kJ_mol": 0.7, "entropy_at_298_K_J_mol_K": -170.5, "parting": ["Mo–F 3.05 Å, order 0.11", "H–O 1.89 Å, order 0.00"], "forming": ["Mo–O 2.07 Å, order 0.62; summed over that group's 2 donor atoms, 1.00", "H–F 0.94 Å, order 0.94"], "charge_on_the_first_reactants_atoms_e": 0.03, "spin_on_them": 0.96, "structure_Å": "Mo 0.00 0.00 0.00; F -0.25 0.73 -2.95; F -1.76 0.40 -0.09; F 1.73 0.23 -0.46; F 0.11 -1.14 1.41; F -0.19 -1.45 -1.12; O 0.21 1.65 1.24; C 0.16 2.57 0.35; H 0.24 3.62 0.67; O 0.01 2.24 -0.84; H -0.18 1.60 -2.61"}], "lowest_complexes_found": [{"what": "the reactants' complex", "enthalpy_over_the_free_reactants_at_298_K_kJ_mol": {"ωB97M-V": -114.3, "PW6B95-D3(BJ)": -107.5, "PBE0-D3(BJ)": -109.3, "r²SCAN-D4": -116.3, "range": "8.8 kJ/mol, 8% of their mean size", "signs": "agree"}, "entropy_at_298_K_J_mol_K": -179.2, "parting": ["Mo–F 1.95 Å, order 0.67", "H–O 1.01 Å, order 0.86"], "forming": ["Mo–O 2.18 Å, order 0.40", "H–F 1.57 Å, order 0.13"], "charge_on_the_first_reactants_atoms_e": -0.16, "spin_on_them": 0.98}]}], "rates": {"°C": [100, 200, 300, 400], "log10_rate_constant_cm3_per_molecule_and_s": {"ωB97M-V": [-13.6, -13.8, -13.9, -13.9], "PW6B95-D3(BJ)": [-14.0, -14.1, -14.1, -14.1], "PBE0-D3(BJ)": [-14.5, -14.5, -14.5, -14.4], "r²SCAN-D4": [-13.6, -13.8, -13.9, -13.9], "CCSD(T)": [-12.3, -12.7, -13.0, -13.1], "range": [2.2, 1.8, 1.5, 1.3]}, "ωB97M-V_log10_chance_per_collision": [-4.2, -4.4, -4.5, -4.6], "ωB97M-V_limited_at_300_°C_by": "a saddle", "ωB97M-V_tunnelling_factor_at_the_highest_saddle": [1.0, 1.0, 1.0, 1.0]}, "doubts": ["Some of these results are doubtful; see the notes after them."], "notes_on_the_results": {"doubts": ["DFT didn't confirm the potential's lowest saddle for a stage of the doublet path, so the one given is from its next, which was up to 39 kJ/mol higher.", "Its highest saddle lies below the free reactants in electronic energy, where transition-state theory overstates the rate. No barrier was sought on the way into the complex before it."]}, "run_times": ["search over shapes, conformers and spins, with the learned potential OrbMol-v2, 4 runs (2 to 9 atoms): 12 to 52 s each on 4 vCPUs (AMD EPYC).", "ωB97X-D3(BJ) relaxations and vibrations, and single points in four functionals, in PySCF (6 atoms): 1,001 s on 16 vCPUs (AMD EPYC).", "ωB97X-D3(BJ) relaxations and vibrations, and single points in four functionals, in PySCF, 2 runs (2 to 5 atoms): 10 to 63 s each on 4 vCPUs (AMD EPYC).", "ωB97X-D3(BJ) relaxations and vibrations, and single points in four functionals, in PySCF (9 atoms): 1,070 s on 8 vCPUs (AMD EPYC).", "search for a reaction's path, with the learned potential OrbMol-v2, 2 runs (11 atoms): 239 to 534 s each on 16 vCPUs (AMD EPYC).", "ωB97X-D3(BJ) saddle search and vibrations, and single points in four functionals, in PySCF (11 atoms): 10,846 s on 8 vCPUs (AMD EPYC).", "ωB97X-D3(BJ) relaxation of a complex, its vibrations, and single points in four functionals, in PySCF (11 atoms): 1,771 s on 8 vCPUs (AMD EPYC).", "CCSD(T) in a triple-zeta basis, and MP2 in that and a quadruple-zeta one, in PySCF, 2 runs (9 to 11 atoms): 10,879 to 14,717 s each on 32 vCPUs (AMD EPYC).", "CCSD(T) in a triple-zeta basis, and MP2 in that and a quadruple-zeta one, in PySCF (6 atoms): 2,412 s on 16 vCPUs (AMD EPYC).", "CCSD(T) in a triple-zeta basis, and MP2 in that and a quadruple-zeta one, in PySCF, 2 runs (2 to 5 atoms): 4 to 26 s each on 4 vCPUs (AMD EPYC)."]}